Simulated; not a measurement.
{"material": "amorphous Ge₃₈S₅₃.₃Te₈.₇", "family": "chalcogenide glasses", "design": {"Ge": 38, "As": 0, "Sb": 0, "Si": 0, "Ga": 0, "chalcogens": {"S": 86, "Te": 14}}, "nominal_atomic_percent": {"Ge": 38, "S": 53.32, "Te": 8.68}, "method": "One small cell of this glass, which a learned potential quenched from the melt. r²SCAN-D3 in the DFT code relaxed the atoms without spin, in a cell whose volume the potential had set, and HSE06 was run on the result. A gap lies between a cell's highest filled and lowest empty levels at Γ. The gap without tail states leaves about four orbitals per hundred atoms out of each band. The formation energy is from the elements' crystals, with no correction. The quench is many orders of magnitude faster than any real melt's, and the glass has no hydrogen or pores, so a deposited film may be denser or lighter. This composition may crystallise or unmix when it is really melted. In tests r²SCAN-D3 lowered the potential's resting cells by 20 to 75 meV/atom, so the potential's structures are approximate.", "check_against_measurements": "None of these values has been checked against measurements.", "atoms_in_the_cell": {"Ge": 31, "S": 43, "Te": 7}, "shows_crystalline_order": false, "formation_energy_ev_per_atom": -0.213, "r2scan_gap_ev": 0.854, "r2scan_gap_without_tail_states_ev": 1.762, "hse06_gap_ev": 1.251, "hse06_gap_without_tail_states_ev": 2.271, "relaxation": {"converged": true, "steps": 19, "energy_change_ev": -2.372, "largest_force_left_ev_per_angstrom": 0.042}, "structure_from_the_learned_potential": {"cubic_cell_side_angstrom": 13.132, "positions_angstrom": {"Ge": [[2.766, 4.048, 9.472], [11.878, 4.45, 1.135], [4.835, 9.1, 10.339], [6.17, 12.74, 3.597], [10.517, 12.079, 1.1], [0.345, 3.299, 6.547], [11.221, 8.229, 8.827], [0.953, 3.219, 12.317], [6.137, 3.843, 10.462], [3.933, 2.428, 1.422], [11.314, 0.537, 3.639], [3.383, 1.587, 5.453], [12.745, 8.796, 6.26], [8.156, 11.986, 5.171], [9.899, 12.028, 10.939], [8.875, 5.736, 9.677], [2.332, 8.52, 4.217], [0.257, 0.746, 6.541], [2.759, 7.659, 8.512], [5.443, 8.271, 2.113], [0.916, 12.691, 12.721], [2.063, 9.152, 0.572], [6.959, 6.685, 12.446], [9.257, 2.379, 9.572], [9.821, 3.901, 3.853], [6.354, 2.913, 3.973], [9.157, 12.823, 7.355], [12.348, 6.804, 3.496], [8.714, 9.484, 3.024], [11.74, 10.415, 11.52], [11.58, 12.853, 8.086]], "S": [[0.545, 11.292, 10.868], [1.407, 6.512, 3.887], [8.99, 5.899, 11.901], [2.025, 10.112, 2.73], [11.907, 6.699, 1.317], [4.444, 2.558, 9.753], [4.729, 4.0, 2.912], [2.327, 3.532, 5.359], [7.261, 1.379, 2.614], [8.229, 1.74, 7.725], [3.578, 5.51, 8.051], [4.866, 8.679, 8.169], [12.549, 6.956, 7.524], [9.094, 7.647, 8.539], [11.296, 5.3, 4.782], [11.776, 8.835, 4.233], [3.86, 7.626, 0.736], [7.795, 4.511, 4.595], [5.563, 1.965, 5.894], [10.409, 4.231, 9.056], [8.804, 12.443, 12.879], [0.847, 3.127, 8.804], [11.6, 0.875, 1.452], [11.574, 10.143, 7.65], [11.775, 8.217, 10.968], [1.668, 9.619, 6.07], [9.782, 3.776, 1.668], [2.147, 4.901, 11.456], [3.039, 7.92, 10.848], [8.017, 9.765, 5.216], [6.895, 5.151, 8.836], [7.171, 6.917, 1.553], [10.297, 1.976, 4.956], [1.608, 1.333, 11.372], [0.086, 12.927, 4.473], [10.937, 0.921, 10.246], [5.38, 5.141, 12.127], [9.893, 11.852, 3.354], [11.941, 3.832, 12.103], [7.753, 2.46, 11.227], [2.457, 0.235, 6.968], [11.708, 10.26, 0.667], [6.76, 8.681, 11.421]], "Te": [[4.834, 8.022, 4.613], [3.502, 11.6, 0.074], [4.498, 11.657, 10.649], [6.478, 10.702, 1.748], [1.202, 3.319, 1.788], [3.431, 0.279, 3.169], [8.073, 11.327, 9.223]]}}, "structure_relaxed_by_dft": {"cubic_cell_side_angstrom": 13.132, "positions_angstrom": {"Ge": [[2.94, 4.203, 9.688], [11.818, 4.399, 1.056], [4.937, 9.23, 10.314], [5.745, 12.309, 3.782], [10.88, 12.119, 1.069], [0.513, 3.627, 6.932], [11.136, 8.242, 8.655], [1.126, 3.51, 12.507], [6.276, 3.932, 10.71], [4.783, 1.759, 1.514], [11.51, 0.401, 3.707], [3.302, 1.466, 5.518], [12.57, 8.726, 6.146], [8.189, 11.624, 4.818], [9.732, 12.224, 10.982], [8.844, 5.864, 9.788], [2.015, 8.622, 4.043], [0.337, 1.064, 6.853], [3.321, 7.828, 8.112], [5.138, 8.54, 2.101], [0.628, 13.04, 12.32], [1.732, 8.797, 0.293], [7.047, 6.824, 12.614], [9.308, 2.458, 9.562], [9.785, 3.651, 3.735], [6.25, 2.754, 4.111], [9.462, 12.61, 7.38], [12.228, 6.588, 3.532], [8.429, 9.342, 2.321], [11.647, 10.664, 11.142], [11.864, 12.995, 8.494]], "S": [[0.12, 11.718, 9.936], [1.253, 6.499, 4.092], [9.111, 6.178, 12.001], [1.314, 9.849, 2.384], [11.637, 6.623, 1.399], [4.601, 2.667, 10.114], [4.778, 3.716, 2.807], [2.225, 3.365, 5.365], [6.888, 1.068, 2.713], [8.646, 1.656, 7.649], [3.615, 5.462, 8.047], [5.573, 8.824, 8.276], [12.648, 7.002, 7.579], [9.023, 7.649, 8.484], [11.503, 4.757, 4.635], [11.335, 8.433, 4.323], [3.735, 7.652, 0.697], [7.845, 4.263, 4.652], [5.5, 1.816, 6.002], [10.365, 4.371, 9.098], [9.026, 12.585, 13.062], [1.208, 2.975, 9.106], [12.22, 0.703, 1.573], [11.27, 10.061, 7.38], [11.73, 8.485, 10.775], [1.326, 9.768, 5.849], [9.809, 3.494, 1.543], [2.344, 5.157, 11.654], [3.071, 8.125, 10.479], [7.969, 9.395, 4.613], [6.828, 5.312, 9.083], [7.066, 7.22, 1.816], [10.088, 1.686, 4.785], [2.126, 1.573, 12.052], [13.113, 12.834, 4.999], [10.963, 1.051, 10.417], [5.665, 5.094, 12.534], [10.324, 11.615, 3.188], [12.083, 3.928, 12.041], [7.951, 2.54, 11.32], [2.441, 0.168, 7.117], [11.999, 10.399, 0.215], [6.687, 8.833, 11.785]], "Te": [[4.528, 8.474, 4.62], [2.805, 11.431, 12.907], [4.543, 11.786, 10.774], [6.177, 10.893, 1.464], [0.975, 3.629, 1.977], [3.19, 0.137, 3.221], [8.024, 11.43, 9.317]]}}, "run_times": ["a learned potential's quench at 0.5 K/ps in LAMMPS, 4 melts to a run, 4 runs (399 to 401 atoms): 5,329 to 8,900 s each on 4 vCPUs (AMD EPYC, Intel Xeon).", "a learned potential's quench of 6 small cells in LAMMPS (79 atoms): 324 s on 4 vCPUs (AMD EPYC).", "r²SCAN-D3 relaxation, 6 runs (79 to 82 atoms): 96 to 265 s each on 16 vCPUs (AMD EPYC, Intel Xeon).", "r²SCAN-D3 single point, 6 runs (79 to 82 atoms): 7 to 12 s each on 16 vCPUs (AMD EPYC).", "HSE06 single point, 6 runs (79 to 82 atoms): 16 to 31 s each on 16 vCPUs (AMD EPYC)."]}